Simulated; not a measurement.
{"material": "I4₁/a CaWO₄(001) on R-3m Bi₂Te₂Se(0001)", "family": "junctions of semiconductors and insulators", "design": {"substrate": "Bi2Te2Se", "film": "CaWO4", "fit": 1}, "method": "One abrupt interface between two stoichiometric slabs in vacuum, at 0 K, with the film strained to the substrate. Indices are on the axes of each space group's standard setting. Each crystal was relaxed beforehand in r²SCAN+rVV10 in VASP. The learned potential PET-MAD ranked its faces and endings, and with D3 chose the arrangement, and but for magnetic metals and some other magnets set the film's thinning and inner displacements and each slab's far face, which DFT holds as they are. r²SCAN+rVV10 in our DFT code (PAW, 480 eV, dipole correction) relaxed up to 6 Å on each side of the interface, and the same atoms of each slab alone, for up to three pairs of endings. The values are those of the pair with the highest work of separation less the cost of its two cuts, which is the potential's less what the bare slabs gain in DFT. Band edges are those of the unstrained bulk crystals in HSE06, plus any spin–orbit shift, lined up by the atoms' potentials in each slab's middle, and followed to the interface along any field there. The spin–orbit shifts of Bi₂Te₂Se are HSE06's own, on that build. They're how far the whole zone's edges move, against the mean potential, when the coupling is turned on. The spin–orbit shifts of CaWO₄ are from r²SCAN in VASP.", "check_against_measurements": {"summary": "The valence offsets were compared with published measurements on 103 pairs, whatever face was measured, and the conduction offsets on 40, many of them derived from measured gaps. They were 0.91 and 0.93 eV off (root mean square). Half of the valence offsets were within 0.38 eV, but 19 missed by over 1 eV, and the worst by 3.9 eV. Sorted afterwards, those with a face that is said to be made neutral by a partly filled plane, or with a warning of a field, did no better than predicting no change, and those with a gap of over 6 eV were about 1.2 eV off. The work and the dipole are unchecked. About a fifth of the library was added after this comparison: most of its magnets, ordered alloys and semimetals, every crystal of over 24 atoms, and those with Pr, Nd or a noble gas.", "properties": {"valence offset": {"bar": "missed, with a mean error in a change of 0.92 eV, against a bar of 0.35 and 1.76 for predicting no change", "least_change_taken_as_resolved": "0.95 eV"}, "conduction offset": {"bar": "missed, with a mean error in a change of 0.70 eV, against a bar of 0.35 and 1.42 for predicting no change", "least_change_taken_as_resolved": "0.95 eV"}}}, "known_limit": "Our DFT code often warns that a k-mesh, which is shifted off Γ, lacks the crystal's symmetry. For 107 bulk crystals with that warning, the HSE06 gaps were within 0.1 eV of VASP's. Its effect on the slabs is untested.", "warnings": ["Nothing tests how far the two crystals would react in time, or whether this interface could be grown. Other faces, endings or oxygen contents can give very different values."], "caution": "Some of these results are doubtful; see the notes after them.", "substrate": {"formula": "Bi2Te2Se", "space_group": "R-3m", "lattice_lengths_A": [4.306, 4.306, 30.945], "face": "(0001)", "cells_in_the_ending": 1, "outer_planes_before_relaxing": "Te, Bi at 1.8 Å", "on_the_relaxed_bare_face": "each element's outermost atom lies at a depth of 0.0 Å for Te, 1.8 Å for Bi and 3.6 Å for Se", "hse06_gap_eV": 0.24, "r2scan_rvv10_gap_without_spin_orbit_coupling_eV": 0.54, "spin_orbit_coupling_included": true, "bare_ionisation_energy_eV": 5.41, "bare_electron_affinity_eV": 5.17}, "film": {"formula": "CaWO4", "space_group": "I4_1/a", "lattice_lengths_A": [5.222, 5.222, 11.258], "face": "(001)", "cells_in_the_ending": 1, "outer_planes_before_relaxing": "O₂, CaW at 1.0 Å, O₂ at 2.0 Å, O₂ at 2.8 Å", "on_the_relaxed_bare_face": "each element's outermost atom lies at a depth of 0.0 Å for O, 1.0 Å for W and 1.0 Å for Ca", "note": "The lattice lengths are the unstrained crystal's, and the bare levels the strained film's.", "hse06_gap_eV": 5.58, "r2scan_rvv10_gap_without_spin_orbit_coupling_eV": 4.54, "spin_orbit_coupling_included": true, "bare_ionisation_energy_eV": 8.59, "bare_electron_affinity_eV": 3.01}, "fit": "3 cells of CaWO₄(001) on 5 of Bi₂Te₂Se(0001), with [110] along [10-10], in 80.3 Å² and 201 atoms; the film is strained by +1.0% and −2.8% in the plane and +0.7% along its normal", "values": {"valence_offset_eV": -2.97, "conduction_offset_eV": 2.37, "work_of_separation_J_per_m2": 0.27, "shortest_distance_across_A": 3.2, "interface_dipole_eV": 0.21, "alignment": "straddling (type I), with the lower conduction edge in Bi₂Te₂Se and the higher valence edge in Bi₂Te₂Se"}, "standard_errors": {}, "definitions": {"valence_offset_eV": "The film's valence edge less the substrate's.", "conduction_offset_eV": "The film's conduction edge less the substrate's.", "work_of_separation_J_per_m2": "The energy to part the interface into two relaxed slabs, with the film still strained.", "shortest_distance_across_A": "The shortest distance between an atom of the substrate and one of the film.", "interface_dipole_eV": "How far joining raises the film's levels against the substrate's, from where a common vacuum level puts them."}, "search": ["the learned potential PET-MAD, with D3's dispersion, relaxed 32 placings, and has a work of separation of 0.27 J/m² for this one", "Bi₂Te₂Se ends, before relaxing and in one cell of its face, in Te, Bi at 1.8 Å", "CaWO₄ ends, before relaxing and in one cell of its face, in O₂, CaW at 1.0 Å, O₂ at 2.0 Å, O₂ at 2.8 Å"], "other_endings": [], "bonding": "shortest distance across 3.20 Å (O–Te, the film's atom first); contacts within 1.17 times their covalent radii and 0.7 Å of both atoms' shortest: Ca–Te 1.2 per nm² at 3.63 Å", "structure": {"cell_A": [[0.0, 7.459, 0.0], [-10.766, -3.729, 0.0], [0.0, 0.0, 64.0]], "symbols": "Te Bi Se Bi Te Te Bi Se Bi Te Te Bi Se Bi Te Te Bi Se Bi Te Te Bi Se Bi Te Te Bi Se Bi Te Te Bi Se Bi Te Te Bi Se Bi Te Te Bi Se Bi Te Te Bi Se Bi Te Te Bi Se Bi Te Te Bi Se Bi Te Te Bi Se Bi Te Te Bi Se Bi Te Te Bi Se Bi Te O O Ca W O O O O Ca W O O O O Ca W O O O O Ca W O O O O Ca W O O O O Ca W O O O O Ca W O O O O Ca W O O O O Ca W O O O O Ca W O O O O Ca W O O O O Ca W O O O O Ca W O O O O Ca W O O O O Ca W O O O O Ca W O O O O Ca W O O O O Ca W O O O O Ca W O O O O Ca W O O O O Ca W O O", "substrate_atoms": 75, "positions_from_the_learned_potential_A": [[-8.6, 0.0, 7.29], [-6.45, 1.25, 9.05], [-8.61, 2.49, 10.9], [-4.31, 0.0, 12.74], [-6.46, 1.24, 14.49], [-8.61, 2.49, 17.6], [-4.31, 0.0, 19.36], [-6.46, 1.24, 21.2], [-8.61, 2.49, 23.05], [-6.46, 3.73, 24.81], [-6.46, 1.24, 27.91], [-8.61, 2.49, 29.67], [-8.59, 0.01, 31.48], [-6.48, 1.21, 33.4], [-8.69, 2.48, 35.04], [-4.3, 0.0, 7.29], [-2.15, 1.25, 9.05], [-4.3, 2.49, 10.9], [-0.0, 0.0, 12.74], [-2.15, 1.24, 14.49], [-4.31, 2.49, 17.6], [-0.0, 0.0, 19.36], [-2.15, 1.24, 21.2], [-4.31, 2.49, 23.05], [-2.15, 3.73, 24.81], [-2.15, 1.24, 27.91], [-4.31, 2.49, 29.67], [-4.32, -0.02, 31.52], [-2.16, 1.21, 33.34], [-4.3, 2.45, 35.14], [-6.45, 3.73, 7.29], [-4.3, 4.98, 9.05], [-6.45, -1.24, 10.9], [-2.15, 3.73, 12.74], [-4.31, 4.97, 14.49], [-6.46, -1.24, 17.6], [-2.15, 3.73, 19.36], [-4.31, 4.97, 21.2], [-6.46, -1.24, 23.05], [-4.31, -0.0, 24.81], [-4.31, 4.97, 27.91], [-6.46, -1.24, 29.67], [-6.41, 3.71, 31.52], [-4.3, 4.94, 33.44], [-6.5, -1.27, 35.15], [-10.76, -3.72, 7.29], [-8.61, -2.48, 9.05], [-10.76, -1.24, 10.9], [-6.46, 3.73, 12.74], [-8.61, -2.49, 14.49], [-10.77, -1.24, 17.6], [-6.46, 3.73, 19.36], [-8.61, -2.49, 21.2], [-0.0, 2.49, 23.05], [-8.61, -0.0, 24.81], [-8.61, -2.49, 27.91], [-0.0, 2.49, 29.67], [-0.01, 0.04, 31.47], [-8.61, -2.51, 33.31], [-10.74, -1.22, 34.98], [-2.14, 3.73, 7.29], [-10.76, 1.25, 9.05], [-2.15, 6.22, 10.9], [-8.61, 0.0, 12.74], [-0.0, 4.97, 14.49], [-2.15, 6.22, 17.6], [-8.61, 0.0, 19.36], [-0.0, 4.97, 21.2], [-2.15, 6.22, 23.05], [-0.0, 7.46, 24.81], [-10.77, 1.24, 27.91], [-2.15, 6.22, 29.67], [-2.21, 3.72, 31.49], [-0.02, 4.96, 33.29], [-2.08, 6.21, 35.12], [-8.97, -1.42, 56.71], [-2.52, 2.63, 56.7], [-0.36, 2.47, 55.7], [-0.37, 6.2, 55.7], [-0.14, 4.63, 54.81], [-0.59, 0.31, 54.81], [-9.61, -1.58, 53.9], [-1.88, 2.79, 53.9], [-2.15, 0.61, 52.94], [-9.33, -3.12, 53.01], [-0.74, 4.67, 51.99], [-10.73, -3.45, 51.98], [-1.74, 2.12, 51.05], [-9.73, -0.91, 51.05], [-0.35, 6.2, 50.09], [-0.35, 2.47, 50.0], [-0.08, 0.96, 49.06], [-0.63, 3.99, 49.07], [-2.43, 2.13, 48.26], [-9.05, -0.91, 48.26], [-9.32, -3.12, 47.23], [-2.15, 0.61, 47.33], [-0.76, 0.96, 46.28], [-10.71, 0.26, 46.28], [-8.92, -1.61, 45.38], [-2.55, 2.82, 45.38], [-0.35, 2.47, 44.42], [-0.35, 6.2, 44.33], [-0.08, 4.69, 43.39], [-0.63, 0.26, 43.4], [-9.61, -1.61, 42.55], [-1.87, 2.83, 42.56], [-2.15, 0.6, 41.55], [-9.33, -3.12, 41.63], [-0.72, 4.6, 40.6], [-10.76, -3.38, 40.6], [-1.89, 2.15, 39.7], [-9.59, -0.94, 39.68], [-0.37, 6.18, 38.76], [-0.36, 2.45, 38.8], [-0.13, 1.01, 37.8], [-0.61, 3.89, 37.8], [-5.39, 2.31, 56.71], [-9.7, 2.63, 56.7], [-7.54, 2.47, 55.7], [-7.54, -1.26, 55.7], [-7.32, 4.63, 54.81], [-7.77, 0.31, 54.81], [-6.02, 2.15, 53.9], [-9.06, 2.79, 53.9], [-9.33, 0.61, 52.94], [-5.74, 0.61, 53.01], [-7.92, 4.67, 51.99], [-7.14, 0.28, 51.98], [-8.92, 2.12, 51.05], [-6.14, 2.82, 51.05], [-7.53, -1.26, 50.09], [-7.53, 2.47, 50.0], [-7.26, 0.96, 49.06], [-7.81, 3.99, 49.07], [-9.61, 2.13, 48.26], [-5.46, 2.82, 48.26], [-5.74, 0.61, 47.23], [-9.32, 0.61, 47.33], [-7.93, 0.96, 46.28], [-7.12, 3.98, 46.28], [-5.33, 2.12, 45.38], [-9.73, 2.82, 45.38], [-7.53, 2.47, 44.42], [-7.53, -1.26, 44.33], [-7.26, 4.69, 43.39], [-7.81, 0.26, 43.4], [-6.02, 2.12, 42.56], [-9.05, 2.83, 42.55], [-9.32, 0.61, 41.55], [-5.74, 0.61, 41.63], [-7.89, 4.6, 40.6], [-7.17, 0.35, 40.6], [-9.06, 2.16, 39.67], [-6.0, 2.81, 39.7], [-7.51, -1.22, 38.76], [-7.52, 2.51, 38.79], [-7.27, 1.09, 37.77], [-7.74, 3.96, 37.8], [-1.8, 6.04, 56.71], [-6.11, -1.1, 56.7], [-3.95, -1.26, 55.7], [-3.95, 2.47, 55.7], [-3.73, 0.9, 54.81], [-4.18, 4.04, 54.81], [-2.43, 5.88, 53.9], [-5.47, -0.94, 53.9], [-5.74, 4.33, 52.94], [-2.15, 4.34, 53.01], [-4.33, 0.94, 51.99], [-3.56, 4.01, 51.98], [-5.33, -1.61, 51.05], [-2.55, 6.55, 51.05], [-3.94, 2.47, 50.09], [-3.94, -1.26, 50.0], [-3.67, 4.69, 49.06], [-4.22, 0.26, 49.07], [-6.02, -1.6, 48.26], [-1.87, 6.55, 48.26], [-2.15, 4.34, 47.23], [-5.74, 4.34, 47.33], [-4.34, 4.69, 46.28], [-3.54, 0.26, 46.28], [-1.74, 5.85, 45.38], [-6.14, -0.91, 45.38], [-3.94, -1.26, 44.42], [-3.94, 2.47, 44.33], [-3.67, 0.96, 43.39], [-4.22, 3.99, 43.4], [-2.43, 5.85, 42.55], [-5.46, -0.9, 42.56], [-5.73, 4.34, 41.56], [-2.15, 4.33, 41.63], [-4.31, 0.88, 40.6], [-3.58, 4.07, 40.6], [-5.47, -1.58, 39.69], [-2.42, 6.52, 39.66], [-3.95, 2.46, 38.76], [-3.95, -1.28, 38.76], [-3.73, 4.73, 37.78], [-4.21, 0.15, 37.76]], "relaxed_positions_A": [[-8.6, 0.0, 7.29], [-6.45, 1.25, 9.05], [-8.61, 2.49, 10.9], [-4.31, 0.0, 12.74], [-6.46, 1.24, 14.49], [-8.61, 2.49, 17.6], [-4.31, 0.0, 19.36], [-6.46, 1.24, 21.2], [-8.61, 2.49, 23.05], [-6.46, 3.73, 24.81], [-6.46, 1.24, 27.91], [-8.61, 2.49, 29.67], [-8.58, 0.01, 31.5], [-6.47, 1.2, 33.4], [-8.68, 2.47, 35.06], [-4.3, 0.0, 7.29], [-2.15, 1.25, 9.05], [-4.3, 2.49, 10.9], [0.0, 0.0, 12.74], [-2.15, 1.24, 14.49], [-4.31, 2.49, 17.6], [0.0, 0.0, 19.36], [-2.15, 1.24, 21.2], [-4.31, 2.49, 23.05], [-2.15, 3.73, 24.81], [-2.15, 1.24, 27.91], [-4.31, 2.49, 29.67], [-4.32, -0.03, 31.54], [-2.14, 1.21, 33.35], [-4.3, 2.45, 35.14], [-6.45, 3.73, 7.29], [-4.3, 4.98, 9.05], [-6.45, -1.24, 10.9], [-2.15, 3.73, 12.74], [-4.31, 4.97, 14.49], [-6.46, -1.24, 17.6], [-2.15, 3.73, 19.36], [-4.31, 4.97, 21.2], [-6.46, -1.24, 23.05], [-4.31, 0.0, 24.81], [-4.31, 4.97, 27.91], [-6.46, -1.24, 29.67], [-6.41, 3.7, 31.53], [-4.3, 4.94, 33.42], [-6.49, -1.28, 35.15], [-10.76, -3.72, 7.29], [-8.61, -2.48, 9.05], [-10.76, -1.24, 10.9], [-6.46, 3.73, 12.74], [-8.61, -2.49, 14.49], [-10.77, -1.24, 17.6], [-6.46, 3.73, 19.36], [-8.61, -2.49, 21.2], [0.0, 2.49, 23.05], [-8.61, 0.0, 24.81], [-8.61, -2.49, 27.91], [0.0, 2.49, 29.67], [-0.01, 0.03, 31.49], [-8.61, -2.51, 33.33], [-10.73, -1.24, 35.01], [-2.14, 3.73, 7.29], [-10.76, 1.25, 9.05], [-2.15, 6.22, 10.9], [-8.61, 0.0, 12.74], [0.0, 4.97, 14.49], [-2.15, 6.22, 17.6], [-8.61, 0.0, 19.36], [0.0, 4.97, 21.2], [-2.15, 6.22, 23.05], [0.0, 7.46, 24.81], [-10.77, 1.24, 27.91], [-2.15, 6.22, 29.67], [-2.21, 3.72, 31.51], [-0.0, 4.96, 33.3], [-2.09, 6.2, 35.12], [-8.98, -1.42, 56.69], [-2.52, 2.63, 56.69], [-0.37, 2.47, 55.68], [-0.37, 6.2, 55.68], [-0.14, 4.63, 54.79], [-0.59, 0.31, 54.8], [-9.61, -1.58, 53.89], [-1.88, 2.79, 53.89], [-2.15, 0.6, 52.93], [-9.33, -3.12, 53.0], [-0.74, 4.66, 51.97], [-10.73, -3.45, 51.97], [-1.74, 2.12, 51.03], [-9.73, -0.91, 51.03], [-0.35, 6.2, 50.08], [-0.36, 2.47, 49.98], [-0.08, 0.96, 49.05], [-0.64, 3.99, 49.05], [-2.43, 2.13, 48.25], [-9.05, -0.91, 48.25], [-9.33, -3.12, 47.22], [-2.15, 0.61, 47.31], [-0.76, 0.96, 46.27], [-10.71, 0.25, 46.26], [-8.92, -1.61, 45.36], [-2.55, 2.82, 45.36], [-0.35, 2.47, 44.41], [-0.36, 6.2, 44.31], [-0.08, 4.69, 43.38], [-0.64, 0.26, 43.38], [-9.59, -1.61, 42.57], [-1.89, 2.83, 42.57], [-2.16, 0.6, 41.56], [-9.33, -3.12, 41.63], [-0.71, 4.58, 40.6], [-10.77, -3.36, 40.6], [-1.9, 2.16, 39.74], [-9.58, -0.96, 39.73], [-0.36, 6.19, 38.77], [-0.36, 2.45, 38.85], [-0.15, 1.02, 37.84], [-0.59, 3.88, 37.83], [-5.39, 2.31, 56.69], [-9.7, 2.63, 56.69], [-7.54, 2.47, 55.68], [-7.54, -1.26, 55.68], [-7.32, 4.63, 54.79], [-7.77, 0.31, 54.8], [-6.02, 2.15, 53.89], [-9.06, 2.79, 53.89], [-9.33, 0.6, 52.93], [-5.74, 0.61, 53.0], [-7.92, 4.66, 51.97], [-7.14, 0.28, 51.97], [-8.92, 2.12, 51.03], [-6.14, 2.82, 51.03], [-7.53, -1.26, 50.08], [-7.53, 2.47, 49.98], [-7.26, 0.96, 49.05], [-7.81, 3.99, 49.05], [-9.61, 2.13, 48.25], [-5.46, 2.82, 48.25], [-5.74, 0.61, 47.22], [-9.33, 0.61, 47.31], [-7.93, 0.96, 46.27], [-7.13, 3.98, 46.26], [-5.33, 2.12, 45.36], [-9.73, 2.82, 45.36], [-7.53, 2.47, 44.41], [-7.53, -1.26, 44.31], [-7.26, 4.69, 43.38], [-7.81, 0.26, 43.38], [-6.0, 2.12, 42.57], [-9.07, 2.83, 42.57], [-9.32, 0.61, 41.55], [-5.74, 0.61, 41.63], [-7.89, 4.58, 40.6], [-7.18, 0.37, 40.6], [-9.07, 2.18, 39.71], [-5.99, 2.78, 39.74], [-7.52, -1.22, 38.76], [-7.52, 2.51, 38.82], [-7.28, 1.09, 37.81], [-7.72, 3.96, 37.83], [-1.8, 6.04, 56.69], [-6.11, -1.1, 56.69], [-3.95, -1.26, 55.68], [-3.96, 2.47, 55.68], [-3.73, 0.9, 54.79], [-4.18, 4.04, 54.8], [-2.43, 5.88, 53.89], [-5.47, -0.94, 53.89], [-5.74, 4.33, 52.93], [-2.15, 4.34, 53.0], [-4.33, 0.94, 51.97], [-3.56, 4.01, 51.97], [-5.33, -1.61, 51.03], [-2.55, 6.55, 51.03], [-3.94, 2.47, 50.08], [-3.94, -1.26, 49.98], [-3.67, 4.69, 49.05], [-4.22, 0.26, 49.05], [-6.02, -1.6, 48.25], [-1.88, 6.55, 48.25], [-2.15, 4.34, 47.22], [-5.74, 4.34, 47.31], [-4.34, 4.68, 46.27], [-3.54, 0.25, 46.26], [-1.74, 5.85, 45.36], [-6.14, -0.91, 45.36], [-3.94, -1.26, 44.41], [-3.94, 2.47, 44.31], [-3.67, 0.96, 43.38], [-4.22, 3.99, 43.38], [-2.42, 5.84, 42.57], [-5.48, -0.9, 42.57], [-5.74, 4.34, 41.56], [-2.15, 4.33, 41.63], [-4.3, 0.85, 40.6], [-3.59, 4.09, 40.6], [-5.48, -1.56, 39.72], [-2.41, 6.5, 39.7], [-3.95, 2.46, 38.76], [-3.95, -1.28, 38.8], [-3.74, 4.74, 37.81], [-4.18, 0.15, 37.79]], "largest_force_eV_per_A": 0.051}, "notes_on_the_results": {"warnings": ["Spin–orbit coupling may close or invert Bi₂Te₂Se's gap, so its edges may be out by a few tenths of an eV.", "The comparison with measurements had no search of the whole zone, and took every spin–orbit shift from r²SCAN, so it doesn't test how the edges of Bi₂Te₂Se are found here."]}, "run_times": ["structure search with the learned potential PET-MAD and D3 (201 atoms): 464 s on 16 vCPUs (AMD EPYC).", "r²SCAN+rVV10 potentials and edges of a bulk crystal in our DFT code, 2 runs (5 to 12 atoms): 8 s each on 16 vCPUs (AMD EPYC, Intel Xeon).", "HSE06 band edges of a bulk crystal in our DFT code, 2 runs (5 to 12 atoms): 10 to 14 s each on 16 vCPUs (AMD EPYC).", "r²SCAN+rVV10 relaxation of a slab in our DFT code, 3 runs (75 to 201 atoms): 74 to 1,097 s each on 16 vCPUs (Intel Xeon).", "r²SCAN+rVV10 single point of a slab in our DFT code, 3 runs (75 to 201 atoms): 91 to 894 s each on 16 vCPUs (Intel Xeon).", "HSE06 band edges of Bi₂Te₂Se, at listed points and over the zone, in our DFT code (5 atoms): 17 s on 16 vCPUs (Intel Xeon).", "HSE06 band edges of Bi₂Te₂Se over the zone, without and with spin–orbit coupling, each started from r²SCAN, in our DFT code (5 atoms): 172 s on 16 vCPUs (Intel Xeon).", "HSE06 band edges of CaWO₄, at listed points and over the zone, in our DFT code (12 atoms): 21 s on 16 vCPUs (AMD EPYC)."]}